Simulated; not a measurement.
{"formula": "GdRuO4", "space_group": "P-1", "property": "effective masses", "method": {"name": "r²SCAN without spin–orbit coupling or phonons, as the bare bands' conductivity masses, averaged over each edge's carriers at 300 K", "program": "The DFT code and BoltzTraP2 26.3.1", "known_error": "We have no test on magnets, whose masses depend strongly on the functional."}, "notes": ["A carrier's mass is the harmonic mean over directions.", "The distance to the next band is the least at one k-point, among the states within 0.1 eV of the edge.", "A density-of-states mass is that of one band with both spins which would hold as many carriers.", "Spin–orbit coupling on its heavy atoms can change the masses markedly.", "The moments are held in their order, which a real crystal may have lost at 300 K. Another order, even of nearly the same energy, can halve or double a heavy mass.", "Coordinates of k are in the reciprocal axes of the conventional cell.", "The remaining notes are on the crystal's structure and ground state.", "r²SCAN can choose the wrong magnetic order, or give one to a crystal that really has none."], "caution": "Some of these results are doubtful; see the notes after them.", "values": {"electron_mass_mₑ": 1.1, "electron_masses_by_direction_mₑ": {"at 3° from b": 0.43, "at 3° from a": 2.5, "normal to the ab plane": 48}, "electron_density_of_states_mass_mₑ": 1.9, "effective_density_of_conduction_states_at_300_K_per_cm3": 6.8e+19, "conduction_bottom_at": "zone-boundary point k = (0, 0, 0.5)", "distance_to_the_next_conduction_band_of_its_spin_eV": 0.13, "distance_to_the_conduction_bottom_of_the_other_spin_eV": 0.02, "hole_mass_mₑ": 2.7, "hole_masses_by_direction_mₑ": {"at 36° from the normal to the ac plane": 1.9, "at 26° from c": 2.8, "at 41° from the normal to the bc plane": 4.7}, "hole_density_of_states_mass_mₑ": 2.0, "effective_density_of_valence_states_at_300_K_per_cm3": 7e+19, "valence_top_at": "Γ", "distance_to_the_next_valence_band_of_its_spin_eV": 0.06, "distance_to_the_valence_top_of_the_other_spin_eV": 0.08}, "structure": {"cell": {"a": 5.374, "b": 7.442, "c": 7.483, "alpha": 79.84, "beta": 87.45, "gamma": 89.53}, "sites": [["Gd", "2i", 0.2023, 0.4014, 0.3244], ["Gd", "2i", 0.2665, 0.8954, 0.3617], ["Ru", "2i", 0.2398, 0.2979, 0.834], ["Ru", "2i", 0.2814, 0.8019, 0.836], ["O", "2i", 0.0232, 0.8759, 0.67], ["O", "2i", 0.0425, 0.3269, 0.6136], ["O", "2i", 0.0871, 0.799, 0.0557], ["O", "2i", 0.1577, 0.5535, 0.8343], ["O", "2i", 0.3694, 0.0532, 0.8273], ["O", "2i", 0.3998, 0.2929, 0.0608], ["O", "2i", 0.4733, 0.629, 0.3095], ["O", "2i", 0.4988, 0.1771, 0.3889]], "relaxed_in": "r²SCAN", "starting_structure": "a guess, made by putting other elements into another crystal's structure, and relaxing or resizing it with learned potentials"}, "ground_state": {"method": "r²SCAN", "program": "dft", "energy_above_hull_meV_per_atom": 0, "magnetic_order": "ferrimagnetic"}, "notes_on_the_results": {"notes": ["The gap of these bands, 0.76 eV, is well under HSE06's, 1.86, so their edges may be other states than the real ones, or have other shapes.", "The remaining notes are on the crystal's structure and ground state.", "The crystal's relaxation began in space group P2_1/c with 24 atoms in the primitive cell, and didn't keep that symmetry.", "Without a U, the gap in r²SCAN of a compound with moments on an open d shell can be several times too narrow.", "The ground state leaves out spin–orbit coupling, which is strong on Ru, and can change or remove the moments, and with them the order and any gap."]}, "run_times": {"this_property": ["r²SCAN single point with band energies, 8 runs (24 atoms, 128 k-points, spin-polarised): from 85 s (bands at 262 k-points) to 2.6 min (bands at 160 k-points) on 16 vCPUs, summing to 17 min.", "BoltzTraP2, band interpolation and Boltzmann transport (24 atoms, 17 bands, 625 irreducible k-points): 11 s on 4 vCPUs (AMD EPYC).", "Together these used 4.6 vCPU-hours."]}}